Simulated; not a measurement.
{"series": "Wet etching by F⁻, with 3 further water molecules: M(OH)₃–NHM(OH)₃", "what_changes": "the element M", "about": "These values are gathered from the members' own records, and the series may have further members that aren't given here. A pair of members is compared in the methods that have both. The methods disagree on it if two put it in opposite orders, each by more than any stated margin, and it's otherwise too close to tell if one is within that margin. Signs are counted likewise. A percentage is null where the mean size is within the margin. Agreement between methods doesn't show that they're right.", "quantities": [{"quantity": "the free-energy barrier at 25 °C, in kJ/mol, as the largest rise from the separate reactants, their complex or an intermediate", "methods_and_checks": ["Each cluster is a free molecule, whose name gives the bond that breaks after a dash, or as atoms 1 and 2 of its SMILES, and one step's rate isn't a film's etch rate. The functionals' values are def2-TZVPD single points by PySCF 2.15.1, in SMD water unless another continuum is named, on B3LYP-D4's structures, which a learned potential proposed, and with B3LYP-D4's vibrations. Any CCSD(T) is Psi4 1.11's DLPNO, with MP2's correction to the basis limit and ωB97M-V's solvation. The separate reactants are the cluster alone, and the etchant with its waters, each at 1 mol/L but for water, which is pure. Every method's barrier is along the path whose top is the lowest found by ωB97M-V, though it may start from a minimum beside that path, and every method's highest free energy is on that same path, which needn't be the lowest by the other methods. These calculations missed their check against measurements. ωB97M-V's barriers are 13 kJ/mol (17%) off on average for molecules in water, and order 49 of 53 clearly different pairs rightly, but its differences are about as far off as the measured ones are large. Against films' etch rates it's 27 kJ/mol (30%) off for Si, Ge and their compounds, and 44 (54%) too low for metals' oxides. It orders only 24 of 35 clear pairs of films rightly, and wrongly makes nitride faster than silica in dilute HF, and Ge slower than Si in H₂O₂.", {"for": ["Sn(OH)₃–NHSn(OH)₃", "Ti(OH)₃–NHTi(OH)₃", "Zr(OH)₃–NHZr(OH)₃", "Hf(OH)₃–NHHf(OH)₃"], "about": "A metal starts with at most four neighbours here, fewer than it has in many solids, and so may react far more easily than its film. Its levels include its uptake of water, which is taken to be fast, so they aren't like for like with a nonmetal's. It can take up only the case's own few waters, which it shares with any second metal, so it may still have too few."}], "members": [{"member": "Si(OH)₃–NHSi(OH)₃", "note": "Associative.", "ωB97M-V": 52.1, "PBE0-D3(BJ)": 45.3, "r²SCAN-D4": 36.9, "LC-ωPBE-D3(BJ)": 56.0, "ωB97M-V in C-PCM": 42.9}, {"member": "Ge(OH)₃–NHGe(OH)₃", "note": "Associative.", "ωB97M-V": 51.0, "PBE0-D3(BJ)": 45.0, "r²SCAN-D4": 36.5, "LC-ωPBE-D3(BJ)": 57.7, "ωB97M-V in C-PCM": 48.7}, {"member": "Sn(OH)₃–NHSn(OH)₃", "note": "Binding first.", "ωB97M-V": 65.4, "PBE0-D3(BJ)": 64.2, "r²SCAN-D4": 68.7, "LC-ωPBE-D3(BJ)": 67.7, "ωB97M-V in C-PCM": 62.2}, {"member": "Ti(OH)₃–NHTi(OH)₃", "note": "Binding first. The cluster's form has NH₂(Ti)(Ti) and O(Ti) in place of the named form's NH(Ti)(Ti) and OH(Ti), since none was found that is clearly lower by ωB97M-V.", "ωB97M-V": 24.8, "PBE0-D3(BJ)": 22.8, "r²SCAN-D4": 20.7, "LC-ωPBE-D3(BJ)": 31.1, "ωB97M-V in C-PCM": 23.7}, {"member": "Zr(OH)₃–NHZr(OH)₃", "note": "Binding first. The cluster's form has NH₂(Zr)(Zr) and O(Zr) in place of the named form's NH(Zr)(Zr) and OH(Zr), since none was found that is clearly lower by ωB97M-V.", "ωB97M-V": 58.2, "PBE0-D3(BJ)": 50.3, "r²SCAN-D4": 50.6, "LC-ωPBE-D3(BJ)": 60.3, "ωB97M-V in C-PCM": 66.8}, {"member": "Hf(OH)₃–NHHf(OH)₃", "note": "Binding first.", "ωB97M-V": 62.3, "PBE0-D3(BJ)": 57.5, "r²SCAN-D4": 58.0, "LC-ωPBE-D3(BJ)": 66.0, "ωB97M-V in C-PCM": 66.4}], "agreement": {"margin": 4.0, "all methods": {"on_each_member's_sign": {"agree": 6, "disagree": 0}, "on_each_pair's_order": {"agree": 10, "disagree": 2, "too_close_to_tell": 3}}, "PBE0-D3(BJ) against ωB97M-V": {"on_each_member's_sign": {"agree": 6, "disagree": 0}, "on_each_pair's_order": {"agree": 13, "disagree": 0, "too_close_to_tell": 2}, "mean_difference": -4.78, "mean_absolute_difference_as_percent_of_the_mean_size": 9.1, "mean_absolute_difference_in_changes_between_members_as_percent_of_their_mean_size": 20.2}, "r²SCAN-D4 against ωB97M-V": {"on_each_member's_sign": {"agree": 6, "disagree": 0}, "on_each_pair's_order": {"agree": 13, "disagree": 0, "too_close_to_tell": 2}, "mean_difference": -7.07, "mean_absolute_difference_as_percent_of_the_mean_size": 15.6, "mean_absolute_difference_in_changes_between_members_as_percent_of_their_mean_size": 52.3}, "LC-ωPBE-D3(BJ) against ωB97M-V": {"on_each_member's_sign": {"agree": 6, "disagree": 0}, "on_each_pair's_order": {"agree": 12, "disagree": 0, "too_close_to_tell": 3}, "mean_difference": 4.17, "mean_absolute_difference_as_percent_of_the_mean_size": 8.0, "mean_absolute_difference_in_changes_between_members_as_percent_of_their_mean_size": 14.5}, "ωB97M-V in C-PCM against ωB97M-V": {"on_each_member's_sign": {"agree": 6, "disagree": 0}, "on_each_pair's_order": {"agree": 11, "disagree": 1, "too_close_to_tell": 3}, "mean_difference": -0.517, "mean_absolute_difference_as_percent_of_the_mean_size": 9.1, "mean_absolute_difference_in_changes_between_members_as_percent_of_their_mean_size": 46.1}}}, {"quantity": "the path's highest free energy above the separate reactants at 25 °C, in kJ/mol", "methods_and_checks": ["Each cluster is a free molecule, whose name gives the bond that breaks after a dash, or as atoms 1 and 2 of its SMILES, and one step's rate isn't a film's etch rate. The functionals' values are def2-TZVPD single points by PySCF 2.15.1, in SMD water unless another continuum is named, on B3LYP-D4's structures, which a learned potential proposed, and with B3LYP-D4's vibrations. Any CCSD(T) is Psi4 1.11's DLPNO, with MP2's correction to the basis limit and ωB97M-V's solvation. The separate reactants are the cluster alone, and the etchant with its waters, each at 1 mol/L but for water, which is pure. Every method's barrier is along the path whose top is the lowest found by ωB97M-V, though it may start from a minimum beside that path, and every method's highest free energy is on that same path, which needn't be the lowest by the other methods. These calculations missed their check against measurements. ωB97M-V's barriers are 13 kJ/mol (17%) off on average for molecules in water, and order 49 of 53 clearly different pairs rightly, but its differences are about as far off as the measured ones are large. Against films' etch rates it's 27 kJ/mol (30%) off for Si, Ge and their compounds, and 44 (54%) too low for metals' oxides. It orders only 24 of 35 clear pairs of films rightly, and wrongly makes nitride faster than silica in dilute HF, and Ge slower than Si in H₂O₂.", {"for": ["Sn(OH)₃–NHSn(OH)₃", "Ti(OH)₃–NHTi(OH)₃", "Zr(OH)₃–NHZr(OH)₃", "Hf(OH)₃–NHHf(OH)₃"], "about": "A metal starts with at most four neighbours here, fewer than it has in many solids, and so may react far more easily than its film. Its levels include its uptake of water, which is taken to be fast, so they aren't like for like with a nonmetal's. It can take up only the case's own few waters, which it shares with any second metal, so it may still have too few."}], "members": [{"member": "Si(OH)₃–NHSi(OH)₃", "ωB97M-V": 52.1, "PBE0-D3(BJ)": 45.3, "r²SCAN-D4": 32.4, "LC-ωPBE-D3(BJ)": 56.0, "ωB97M-V in C-PCM": 41.0}, {"member": "Ge(OH)₃–NHGe(OH)₃", "ωB97M-V": 51.0, "PBE0-D3(BJ)": 45.0, "r²SCAN-D4": 28.1, "LC-ωPBE-D3(BJ)": 57.7, "ωB97M-V in C-PCM": 36.5}, {"member": "Sn(OH)₃–NHSn(OH)₃", "ωB97M-V": -60.5, "PBE0-D3(BJ)": -42.7, "r²SCAN-D4": -77.4, "LC-ωPBE-D3(BJ)": -48.6, "ωB97M-V in C-PCM": -81.7}, {"member": "Ti(OH)₃–NHTi(OH)₃", "ωB97M-V": -9.1, "PBE0-D3(BJ)": 1.9, "r²SCAN-D4": -15.1, "LC-ωPBE-D3(BJ)": 0.3, "ωB97M-V in C-PCM": -19.1}, {"member": "Zr(OH)₃–NHZr(OH)₃", "ωB97M-V": -110.5, "PBE0-D3(BJ)": -80.1, "r²SCAN-D4": -104.5, "LC-ωPBE-D3(BJ)": -100.6, "ωB97M-V in C-PCM": -175.3}, {"member": "Hf(OH)₃–NHHf(OH)₃", "ωB97M-V": -125.9, "PBE0-D3(BJ)": -101.2, "r²SCAN-D4": -124.7, "LC-ωPBE-D3(BJ)": -126.0, "ωB97M-V in C-PCM": -169.6}], "agreement": {"margin": 4.0, "all methods": {"on_each_member's_sign": {"agree": 5, "disagree": 0, "too_close_to_tell": 1}, "on_each_pair's_order": {"agree": 13, "disagree": 1, "too_close_to_tell": 1}}, "PBE0-D3(BJ) against ωB97M-V": {"on_each_member's_sign": {"agree": 5, "disagree": 0, "too_close_to_tell": 1}, "on_each_pair's_order": {"agree": 14, "disagree": 0, "too_close_to_tell": 1}, "mean_difference": 11.8, "mean_absolute_difference_as_percent_of_the_mean_size": 23.6, "mean_absolute_difference_in_changes_between_members_as_percent_of_their_mean_size": 20.0}, "r²SCAN-D4 against ωB97M-V": {"on_each_member's_sign": {"agree": 6, "disagree": 0}, "on_each_pair's_order": {"agree": 14, "disagree": 0, "too_close_to_tell": 1}, "mean_difference": -9.72, "mean_absolute_difference_as_percent_of_the_mean_size": 17.8, "mean_absolute_difference_in_changes_between_members_as_percent_of_their_mean_size": 15.3}, "LC-ωPBE-D3(BJ) against ωB97M-V": {"on_each_member's_sign": {"agree": 5, "disagree": 0, "too_close_to_tell": 1}, "on_each_pair's_order": {"agree": 14, "disagree": 0, "too_close_to_tell": 1}, "mean_difference": 6.95, "mean_absolute_difference_as_percent_of_the_mean_size": 10.2, "mean_absolute_difference_in_changes_between_members_as_percent_of_their_mean_size": 5.7}, "ωB97M-V in C-PCM against ωB97M-V": {"on_each_member's_sign": {"agree": 6, "disagree": 0}, "on_each_pair's_order": {"agree": 13, "disagree": 1, "too_close_to_tell": 1}, "mean_difference": -27.6, "mean_absolute_difference_as_percent_of_the_mean_size": 40.4, "mean_absolute_difference_in_changes_between_members_as_percent_of_their_mean_size": 26.5}}}]}